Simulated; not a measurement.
{"material": "Fm-3m Ca(111) on P6₃/mmc InGaO₃(0001)", "family": "metals on semiconductors and insulators", "design": {"substrate": "InGaO3", "film": "Ca", "fit": 1}, "method": "One abrupt interface between two stoichiometric slabs in vacuum, at 0 K, with the film strained to the substrate. Indices are on the axes of each space group's standard setting. Each crystal was relaxed beforehand in r²SCAN+rVV10 in VASP. The learned potential PET-MAD ranked its faces and endings, and with D3 chose the arrangement, and but for magnetic metals and some other magnets set the film's thinning and inner displacements and each slab's far face, which DFT holds as they are. r²SCAN+rVV10 in our DFT code (PAW, 480 eV, dipole correction) relaxed up to 6 Å on each side of the interface, and the same atoms of each slab alone, for up to three pairs of endings. The values are those of the pair with the highest work of separation less the cost of its two cuts, which is the potential's less what the bare slabs gain in DFT. Band edges are those of the unstrained bulk crystals in HSE06, plus any spin–orbit shift from r²SCAN in VASP, lined up by the atoms' potentials in each slab's middle, and followed to the interface along any field there.", "check_against_measurements": {"summary": "The barriers were compared with published measurements on 249 pairs, whatever face was measured and with a pair's two barriers related by its measured gap, and were 0.45 eV off for electrons and 0.53 for holes (root mean square), with the largest misses on wide gaps. Their differences between two substrates under one metal beat predicting none, though for electrons only narrowly without the gaps of over 5 eV, but those between two metals on one substrate didn't: they were 0.44 eV off against 0.38, though 70% of those measured at 0.2 eV or more had the right sign. The works were compared with those of 62 pairs, mostly from liquid drops on ceramics or glass and then raised by 28% (the median by which the solid metals' calculated surface energies exceed their liquids' measured surface tensions), and were 0.76 J/m² too high on average, most of all on nitrides, SiC and diamond, and their differences were worse than predicting none (1.04 against 0.54 J/m²). The dipole is unchecked. Where two metals' barriers were calculated to differ by 0.65 eV or more, the measured difference was typically a third of that, so a ranking of metals is the calculation's, and may not hold in real contacts. The 25 electron barriers that were calculated at 0.6 eV or less, with 1.5 eV or more for holes, were 0.5 eV too low on average. About a fifth of the library was added after this comparison: most of its magnets, ordered alloys and semimetals, every crystal of over 24 atoms, and those with Pr, Nd or a noble gas. Eleven electron barriers with those metals, seven of them Cr's, were then 0.77 eV off, or 0.43 without Cr on BN, which was 2.2 eV too low. Three more were stopped unfinished.", "properties": {"electron barrier": {"bar": "missed, with an error in a change of substrate of 0.63 eV, against a bar of 0.40 and 1.31 for predicting no change", "least_change_taken_as_resolved": "0.65 eV"}, "hole barrier": {"bar": "missed, with an error in a change of substrate of 0.80 eV, against a bar of 0.40 and 1.71 for predicting no change", "least_change_taken_as_resolved": "0.8 eV"}}, "failed": {"a barrier's change between two metals on one substrate": "an error of 0.44 eV, against a bar of 0.40 and 0.38 for predicting no change", "work of separation": "an error in a change of 1.04 J/m², against a bar of 0.45 and 0.54 for predicting no change"}}, "known_limit": "Against measurements of liquid metals on crystals with a gap, this method's works of separation did worse than predicting no change. They are those of ideal, clean faces, and can be many times the measured ones, above all on diamond, SiC and nitrides.", "warnings": ["Nothing tests how far the two crystals would react in time, or whether this interface could be grown. Other faces, endings or oxygen contents can give very different values."], "caution": "Some of these results are doubtful; see the notes after them.", "substrate": {"formula": "InGaO3", "space_group": "P6_3/mmc", "lattice_lengths_A": [3.322, 3.322, 12.027], "face": "(0001)", "cells_in_the_ending": 2, "outer_planes_before_relaxing": "GaO, O₂ at 2.0 Å", "on_the_relaxed_bare_face": "each element's outermost atom lies at a depth of 0.0 Å for O, 0.7 Å for Ga and 3.5 Å for In", "hse06_gap_eV": 3.3, "r2scan_rvv10_gap_without_spin_orbit_coupling_eV": 2.19, "spin_orbit_coupling_included": true, "bare_ionisation_energy_eV": 8.01, "bare_electron_affinity_eV": 4.71}, "film": {"formula": "Ca", "space_group": "Fm-3m", "lattice_lengths_A": [5.555, 5.555, 5.555], "face": "(111)", "cells_in_the_ending": 1, "outer_planes_before_relaxing": "Ca, Ca at 3.2 Å", "note": "The lattice lengths are the unstrained crystal's, and the bare levels the strained film's.", "bare_work_function_eV": 3.22}, "fit": "3 cells of Ca(111) on 4 of InGaO₃(0001), with [11-2] along [11-20], in 38.2 Å² and 72 atoms; the film is strained by −2.4% and −2.4% in the plane and +0.5% along its normal", "values": {"electron_barrier_eV": -0.33, "hole_barrier_eV": 3.63, "work_of_separation_J_per_m2": 3.42, "shortest_distance_across_A": 2.17, "interface_dipole_eV": -1.16}, "standard_errors": {"electron_barrier_eV": 0.33, "hole_barrier_eV": 0.33, "interface_dipole_eV": 0.33}, "definitions": {"electron_barrier_eV": "The substrate's conduction edge less the Fermi level.", "hole_barrier_eV": "The Fermi level less the substrate's valence edge.", "work_of_separation_J_per_m2": "The energy to part the interface into two relaxed slabs, with the film still strained.", "shortest_distance_across_A": "The shortest distance between an atom of the substrate and one of the film.", "interface_dipole_eV": "How far joining raises the film's levels against the substrate's, from where a common vacuum level puts them.", "standard_errors": "Rough allowances for tied endings, a field in a slab, charge in r²SCAN's bands or a semimetal's gap on the k-mesh. They aren't statistical, and leave out the method's own error."}, "search": ["the learned potential PET-MAD, with D3's dispersion, relaxed 32 placings, and has a work of separation of 3.38 J/m² for this one", "InGaO₃(0001) is made neutral by a partly filled outer plane, and ends, before relaxing and in 2 cells of its face, in GaO, O₂ at 2.0 Å"], "other_endings": [], "bonding": "shortest distance across 2.17 Å (Ca–O, the film's atom first); contacts within 1.17 times their covalent radii and 0.7 Å of both atoms' shortest: Ca–O 18.3 per nm² at 2.17–2.60 Å, Ca–Ga 2.6 per nm² at 2.84 Å", "structure": {"cell_A": [[-6.643, 0.0, 0.0], [3.322, -5.753, 0.0], [0.0, 0.0, 44.8]], "symbols": "Ga O O O In In O O Ga O Ga O O O In In O O Ga O Ga O O O In In O O O Ga Ga O O O In In O O Ga O Ga O O O In In O O Ga O Ga O O O In In O O O Ga Ca Ca Ca Ca Ca Ca Ca Ca Ca Ca Ca Ca", "substrate_atoms": 60, "positions_from_the_learned_potential_A": [[-1.29, -4.58, 7.89], [-2.06, -3.11, 7.19], [-0.04, -1.94, 9.75], [-1.62, -4.77, 9.67], [1.62, -2.9, 10.71], [-1.63, -2.86, 10.86], [-1.67, -0.96, 11.87], [-3.31, -3.83, 11.79], [-1.66, -0.96, 13.79], [1.66, -2.88, 13.79], [-3.32, -3.84, 13.79], [-1.66, -2.88, 13.79], [-1.66, -0.96, 15.74], [-3.32, -3.84, 15.74], [1.66, -2.88, 16.79], [-1.66, -2.88, 16.79], [-0.0, -1.92, 17.85], [-1.66, -4.79, 17.85], [-0.0, -1.92, 19.8], [1.66, -2.88, 19.8], [-1.66, -4.79, 19.8], [-1.66, -2.88, 19.8], [0.01, -1.93, 21.77], [-1.65, -4.79, 21.78], [1.65, -2.88, 22.78], [-1.65, -2.88, 22.77], [-1.65, -0.96, 23.83], [-3.34, -3.86, 23.9], [-3.64, -2.04, 26.16], [-3.03, -3.82, 25.78], [-2.95, -1.71, 7.89], [-3.72, -0.23, 7.19], [1.62, -4.82, 9.75], [-3.28, -1.89, 9.67], [-0.04, -0.02, 10.71], [0.03, -5.73, 10.86], [-0.01, -3.84, 11.87], [-4.97, -0.95, 11.79], [-0.0, -3.84, 13.79], [0.0, 0.0, 13.79], [-4.98, -0.96, 13.79], [-3.32, 0.0, 13.79], [-0.0, -3.84, 15.74], [-4.98, -0.96, 15.74], [0.0, 0.0, 16.79], [-3.32, 0.0, 16.79], [1.66, -4.79, 17.85], [-3.32, -1.92, 17.85], [1.66, -4.79, 19.8], [0.0, 0.0, 19.8], [-3.32, -1.92, 19.8], [-3.32, 0.0, 19.8], [1.66, -4.78, 21.77], [-3.33, -1.92, 21.79], [-0.01, -0.01, 22.75], [0.01, -5.74, 22.79], [0.02, -3.83, 23.95], [-5.01, -0.93, 23.9], [2.13, -4.8, 26.66], [-5.2, -1.08, 25.82], [1.12, -2.59, 37.61], [0.01, -0.68, 34.45], [2.22, -4.53, 31.46], [-1.68, -1.11, 25.99], [-2.2, -4.51, 37.61], [-3.31, -2.59, 34.45], [-4.42, -0.69, 31.29], [0.23, -3.84, 26.18], [-2.2, -0.67, 37.61], [0.01, -4.51, 34.45], [-1.08, -2.61, 30.79], [-2.97, -5.33, 28.19]], "relaxed_positions_A": [[-1.29, -4.58, 7.89], [-2.06, -3.11, 7.19], [-0.04, -1.94, 9.75], [-1.62, -4.77, 9.67], [1.62, -2.9, 10.71], [-1.63, -2.86, 10.86], [-1.67, -0.96, 11.87], [-3.31, -3.83, 11.79], [-1.66, -0.96, 13.79], [1.66, -2.88, 13.79], [-3.32, -3.84, 13.79], [-1.66, -2.88, 13.79], [-1.66, -0.96, 15.74], [-3.32, -3.84, 15.74], [1.66, -2.88, 16.79], [-1.66, -2.88, 16.79], [0.0, -1.92, 17.85], [-1.66, -4.79, 17.85], [0.0, -1.92, 19.8], [1.66, -2.88, 19.8], [-1.66, -4.79, 19.8], [-1.66, -2.88, 19.8], [0.01, -1.93, 21.76], [-1.65, -4.78, 21.77], [1.67, -2.87, 22.79], [-1.63, -2.88, 22.82], [-1.67, -0.97, 23.88], [-3.32, -3.89, 23.89], [-3.97, -2.19, 26.11], [-3.03, -3.86, 25.77], [-2.95, -1.71, 7.89], [-3.72, -0.23, 7.19], [1.62, -4.82, 9.75], [-3.28, -1.89, 9.67], [-0.04, -0.02, 10.71], [0.03, -5.73, 10.86], [-0.01, -3.84, 11.87], [-4.97, -0.95, 11.79], [0.0, -3.84, 13.79], [0.0, 0.0, 13.79], [-4.98, -0.96, 13.79], [-3.32, 0.0, 13.79], [0.0, -3.84, 15.74], [-4.98, -0.96, 15.74], [0.0, 0.0, 16.79], [-3.32, 0.0, 16.79], [1.66, -4.79, 17.85], [-3.32, -1.92, 17.85], [1.66, -4.79, 19.8], [0.0, 0.0, 19.8], [-3.32, -1.92, 19.8], [-3.32, 0.0, 19.8], [1.66, -4.78, 21.76], [-3.32, -1.92, 21.78], [-0.02, -0.01, 22.74], [0.01, -5.74, 22.8], [0.06, -3.82, 23.95], [-5.01, -0.91, 23.86], [2.16, -4.87, 26.64], [-5.24, -0.83, 25.76], [1.12, -2.6, 37.69], [0.01, -0.68, 34.52], [2.2, -4.55, 31.53], [-1.98, -1.09, 26.07], [-2.2, -4.52, 37.69], [-3.31, -2.6, 34.52], [-4.4, -0.72, 31.3], [0.48, -3.57, 26.19], [-2.2, -0.68, 37.69], [0.01, -4.52, 34.52], [-1.09, -2.63, 30.91], [-3.04, -5.29, 28.23]], "largest_force_eV_per_A": 0.031}, "notes_on_the_results": {"warnings": ["InGaO₃'s bare levels, and so the dipole, are those of its partly filled plane, and may be far from a real surface's. So may the line-up, where the crystals hardly bond.", "The Fermi level has reached r²SCAN's own conduction band, whose carriers hold it back, so the barriers are less sure. The edges are read just behind the relaxed atoms.", "A negative barrier's size isn't reliable, since the edges were corrected after the charge had settled, and the k-mesh misses the band's extremum. It means that there is little or no barrier, and that the other is about the gap.", "The joined cell has rearranged, moving an atom of O in InGaO₃ by 1.7 Å and an atom of Ca in Ca by 2.2 Å, and another search could end elsewhere.", "The crystals have begun to react or mix, and the values include that. These atoms have lost at least half of their shortest bonds to their own crystal, and are bonded to the other: 1 O of InGaO₃ (from Ga to Ca).", "In the joined cell, through much of the slab of Ca, some distances between neighbours have changed by about 0.3 Å beyond any strain, so it may no longer have the structure that is named."]}, "run_times": ["structure search with the learned potential PET-MAD and D3 (72 atoms): 263 s on 16 vCPUs (AMD EPYC).", "r²SCAN+rVV10 potentials and edges of a bulk crystal in our DFT code (10 atoms): 6 s on 16 vCPUs (AMD EPYC).", "HSE06 band edges of a bulk crystal in our DFT code (10 atoms): 8 s on 16 vCPUs (AMD EPYC).", "r²SCAN+rVV10 relaxation of a slab in our DFT code, 2 runs (60 to 72 atoms): 61 to 263 s each on 16 vCPUs (AMD EPYC).", "r²SCAN+rVV10 single point of a slab in our DFT code, 2 runs (60 to 72 atoms): 59 to 138 s each on 16 vCPUs (AMD EPYC).", "r²SCAN+rVV10 relaxation of a slab in our DFT code (12 atoms): 30 s on 16 vCPUs (Intel Xeon).", "r²SCAN+rVV10 single point of a slab in our DFT code (12 atoms): 27 s on 16 vCPUs (AMD EPYC)."]}